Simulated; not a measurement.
{"formula": "RbTe2F9", "space_group": "P-1", "property": "Bader charges", "method": {"name": "r²SCAN+rVV10, with Bader's analysis of the density", "program": "our DFT code", "known_error": "In our tests on over 100 crystals, our DFT code's and VASP's mean charges of an element differed by 0.01 e in the median, and by about 0.3 e at most, in perchlorates, where our DFT code's match a calculation with all the electrons."}, "notes": ["Sites are numbered by element in the order of the structure's list, and are given only where an element's atoms differ by 0.05 e or more.", "A Bader charge is not an oxidation state: in a salt it's usually smaller, and in an alloy it also counts how the atoms share the space.", "Our own script averages the atoms' charges, and gives any maximum of the density on a bond between two like atoms of a non-metal or metalloid to those atoms.", "The values leave out spin–orbit coupling.", "The remaining notes are on the crystal's structure and ground state.", "The gap of a halide in r²SCAN+rVV10 is typically 25 to 35% too narrow, by our tests."], "structure": {"cell": {"a": 4.624, "b": 9.25, "c": 9.511, "alpha": 106.62, "beta": 93.85, "gamma": 96.71}, "sites": [["Rb", "2i", 0.1322, 0.2717, 0.0344], ["Te", "2i", 0.1268, 0.4049, 0.6674], ["Te", "2i", 0.3681, 0.9584, 0.6904], ["F", "2i", 0.08, 0.4264, 0.3487], ["F", "2i", 0.1587, 0.6074, 0.2012], ["F", "2i", 0.127, 0.9551, 0.8526], ["F", "2i", 0.2095, 0.7315, 0.4684], ["F", "2i", 0.2205, 0.2251, 0.7325], ["F", "2i", 0.2728, 0.0488, 0.4127], ["F", "2i", 0.3273, 0.5409, 0.856], ["F", "2i", 0.3783, 0.904, 0.1529], ["F", "2i", 0.4984, 0.7925, 0.7401]], "relaxed_in": "r²SCAN+rVV10", "starting_structure": "a guess, made by putting other elements into another crystal's structure, and relaxing or resizing it with learned potentials"}, "values": {"mean_charges_e": {"Rb": 0.94, "Te": 2.79, "F": -0.72}, "charges_of_unlike_sites_e": {"F1": -0.73, "F2": -0.7, "F3": -0.73, "F4": -0.74, "F5": -0.74, "F6": -0.74, "F7": -0.73, "F8": -0.7, "F9": -0.69}, "mean_basin_volumes_Å3": {"Rb": 24.5, "Te": 15.9, "F": 15.1}}, "ground_state": {"method": "r²SCAN+rVV10", "program": "our DFT code", "energy_above_hull_meV_per_atom": 0, "magnetic_order": "none"}, "run_times": {"this_property": ["Our DFT code, r²SCAN+rVV10 single point with Bader charges (24 atoms, 112 k-points): 32 s on 16 vCPUs (Intel Xeon)."]}}